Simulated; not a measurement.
{"reaction": "Sc(Me-amd)3 + N2H4 → Sc(Me-amd)2(NH2NH) + HMe-amd", "what": "Protolysis in the gas: the NH2NH of N2H4 takes the place of Me-amd on Sc, and that leaves with its H.", "abbreviations": {"HMe-amd": "N,N'-dimethylacetamidine, C4H10N2", "Me-amd": "N,N'-dimethylacetamidinate, C4H9N2"}, "about": "One reaction of two uncharged molecules in the gas. The first is a precursor for atomic layer or chemical vapour deposition, a fragment of one or the product of its earlier exchanges, and the other a co-reactant, etchant, by-product or radical that it may meet. Such reactions run where doses overlap, and are only analogues of those on a surface. The reaction was listed by rule, so the same pair may react faster in another way, and its molecules may never have been made. Each is taken as a monomer, though some, such as BH3 and many of Al's, dimerise. Formulas show which atoms are joined, and no multiple bonds.", "method": {"program": "PySCF 2.15.1, in Gaussian basis sets with density fitting. Elements beyond Kr have scalar-relativistic core potentials, and lighter ones no relativity.", "search": "The learned potential OrbMol-v2 searched each molecule's shapes, conformers and spins. It sought the path from random guesses with the bonds half made, and by drawing the free molecules together, and followed each saddle down on both sides. Isomers of one complex are taken to interconvert freely.", "structures": "The lowest few forms of each molecule and the lowest path's saddles were relaxed in ωB97X-D3(BJ), in def2-TZVP with def2-SVP on C and H. So were that path's intermediates, and the reactants' complex and the deepest one where the potential binds them by over 34 kJ/mol, in one whole spin. That functional also gave the harmonic vibrations (by finite differences), the dipoles, the Mayer bond orders and the Hirshfeld charges, whose free atoms are spherical, spin-restricted Hartree–Fock ones.", "energies": "Single points on those structures in def2-TZVPD, with no counterpoise correction. ωB97M-V is the main method, and each molecule has the spin that is lowest in it. Open shells are unrestricted, and so is a singlet saddle, pair's complex or molecule with a partly filled d shell, where ωB97X-D3(BJ) finds that lower. Those states were tested for stability only in that functional, from which the others start. The d⁰ molecules of Cr, Ru and Os were tested too, unless a doubt says otherwise, but are taken as open shells only where all four functionals prefer that by 8 kJ/mol or more, since exact exchange favours it. Other singlet molecules are restricted and untested. r²SCAN has no exact exchange, and usually puts barriers too low. Spin–orbit coupling is left out, but for the levels of free O, OH and halogen atoms, which are from separate first-order PBE0 runs in our DFT code.", "thermal_terms": "Ideal gases at 1 bar, of rigid rotors with unscaled harmonic vibrations, each in one conformer. The entropy of modes under about 100 cm⁻¹ is damped by Grimme's formula. All the methods share these terms.", "rates": "Transition-state theory from the free reactants over each saddle, with Eckart's tunnelling. That is in series with their meeting, as hard spheres 5 Å across, and with the products' parting, by detailed balance with such a meeting (or for a single product, with its falling apart at kT/h). They're forward rates, in the limit of high pressure, with any complex in a steady state. An error of 10 kJ/mol changes one eightfold at 300 °C. The shared entropies' error can be tenfold too, and isn't in the spread."}, "known_errors": ["Against measurements on small molecules, ωB97M-V missed three of our five marks. Its reaction enthalpies are off by 7 kJ/mol on average (8%) in 27 cases with no transition metal, which passed, and by 20 (24%) in 14 with one, which missed. Its 16 rates of abstraction are off threefold on average, which passed. Its 12 other rates are off twentyfold, and their changes between like cases by 106%, which missed. The worst are its only two of transition metals: Ti(NMe2)4 with NH3 is ten million times too slow, for no known reason, and Fe(CO)4 with H2, which changes spin, 20,000 times too fast. Its 20 activation energies are off by 7 kJ/mol (42%), which missed. In that order CCSD(T), which lacks that Ti case, is off by 6%, 16%, elevenfold, eightfold and 21%. Four more cases have no calculated rate. Nearly all the rates are of silanes and germanes, and none is of Mo, W, Ru, Rh or Ir, nor of an exchange between centres, a silylation, an addition to an oxo or a transfer of O.", "In 47 random cases with a rate, most of them small, a separate search from other random starts gave one over ten times higher in 1 (2%), by 300,000 times, and over ten times lower in 2.", "DFT refines only the potential's lowest saddle for a stage, unless that fails. "], "molecules": {"Sc(Me-amd)3": {"spin": "singlet", "reacting_bonds": ["Sc–N 2.18 Å, order 0.49; summed over that group's 2 donor atoms, 0.99"], "charges_e": ["Sc +0.50"], "dipole_D": 1.21, "symmetry_number": 3}, "N2H4": {"spin": "singlet", "reacting_bonds": ["H–N 1.02 Å, order 0.99"], "dipole_D": 2.04, "symmetry_number": 2}, "Sc(Me-amd)2(NH2NH)": {"spin": "singlet", "reacting_bonds": ["Sc–N 2.00 Å, order 0.69; summed over that group's 2 donor atoms, 1.03"], "charges_e": ["Sc +0.52"], "dipole_D": 1.69, "symmetry_number": 1}, "HMe-amd": {"spin": "singlet", "reacting_bonds": ["H–N 1.00 Å, order 0.97"], "dipole_D": 2.53, "symmetry_number": 1}}, "reaction_enthalpy_at_298_K_kJ_mol": {"ωB97M-V": 55.1, "PW6B95-D3(BJ)": 51.9, "PBE0-D3(BJ)": 52.9, "r²SCAN-D4": 50.7, "range": "4.4 kJ/mol, 8% of their mean size", "signs": "agree"}, "of_which_zero_point_kJ_mol": -0.7, "reaction_entropy_at_298_K_J_mol_K": 43.5, "ωB97M-V_reaction_free_energy_at_1_bar_kJ_mol": {"100 °C": 38.2, "200 °C": 32.7, "300 °C": 26.9, "400 °C": 21.0}, "paths": [{"whole_spin": "singlet", "tries": 216, "path": "The lowest found. A lower one may exist.", "stages": [{"saddle_between": "the reactants' complex and the products' complex, by descents on the potential, whose saddle is like this one", "imaginary_mode_cm-1": "1089i", "enthalpy_over_the_free_reactants_at_298_K_kJ_mol": {"ωB97M-V": -27.5, "PW6B95-D3(BJ)": -25.8, "PBE0-D3(BJ)": -34.7, "r²SCAN-D4": -42.5, "range": "16.7 kJ/mol, 51% of their mean size", "signs": "agree"}, "of_which_zero_point_kJ_mol": -4.1, "entropy_at_298_K_J_mol_K": -193.1, "parting": ["Sc–N 2.24 Å, order 0.43; summed over that group's 2 donor atoms, 0.47", "H–N 1.27 Å, order 0.56"], "forming": ["Sc–N 2.19 Å, order 0.49; summed over that group's 2 donor atoms, 0.81", "H–N 1.30 Å, order 0.44"], "charge_on_the_first_reactants_atoms_e": -0.11, "structure_Å": "Sc 0.00 0.00 0.00; C -0.14 2.95 1.70; H -0.96 3.62 2.04; H 0.33 3.43 0.83; H 0.62 2.93 2.51; N -0.61 1.64 1.32; C -1.16 0.82 2.20; C -1.45 1.24 3.62; H -2.06 0.50 4.16; H -0.50 1.38 4.17; H -1.97 2.21 3.64; N -1.36 -0.40 1.73; C -1.94 -1.45 2.53; H -2.96 -1.22 2.89; H -1.33 -1.73 3.41; H -2.02 -2.36 1.90; C 4.28 2.04 0.69; H 5.22 1.51 0.46; H 4.18 2.85 -0.05; H 4.38 2.52 1.68; N 3.11 1.19 0.58; C 2.92 0.12 1.33; C 3.95 -0.31 2.35; H 4.33 -1.31 2.10; H 4.80 0.38 2.40; H 3.50 -0.38 3.35; N 1.80 -0.58 1.19; C 1.62 -1.78 2.00; H 1.57 -1.56 3.08; H 0.67 -2.26 1.72; H 2.42 -2.53 1.85; C -2.78 0.66 -1.84; H -2.51 1.73 -1.81; H -3.62 0.52 -1.14; H -3.16 0.45 -2.86; N -1.62 -0.12 -1.49; C -1.70 -1.44 -1.35; C -2.96 -2.20 -1.72; H -3.71 -2.04 -0.93; H -2.78 -3.28 -1.81; H -3.38 -1.82 -2.66; N -0.63 -2.01 -0.82; C -0.56 -3.43 -0.58; H 0.44 -3.68 -0.19; H -1.30 -3.79 0.16; H -0.70 -4.02 -1.50; N 1.37 0.23 -1.84; H 2.33 0.02 -2.07; H 0.76 0.17 -2.65; N 1.21 1.45 -1.11; H 2.18 1.45 -0.29; H 1.10 2.25 -1.71"}], "lowest_complexes_found": [{"what": "the reactants' complex", "enthalpy_over_the_free_reactants_at_298_K_kJ_mol": {"ωB97M-V": -61.0, "PW6B95-D3(BJ)": -56.0, "PBE0-D3(BJ)": -55.3, "r²SCAN-D4": -60.3, "range": "5.7 kJ/mol, 10% of their mean size", "signs": "agree"}, "entropy_at_298_K_J_mol_K": -183.6, "parting": ["Sc–N 2.23 Å, order 0.47; summed over that group's 2 donor atoms, 0.89", "H–N 1.02 Å, order 0.98"], "forming": ["Sc–N 2.35 Å, order 0.41; summed over that group's 2 donor atoms, 0.48", "H–N 2.12 Å, order 0.00"], "charge_on_the_first_reactants_atoms_e": -0.18}]}], "rates": {"°C": [100, 200, 300, 400], "log10_rate_constant_cm3_per_molecule_and_s": {"ωB97M-V": [-14.9, -13.4, -13.5, -13.7], "PW6B95-D3(BJ)": [-14.5, -13.4, -13.6, -13.8], "PBE0-D3(BJ)": [-14.6, -13.0, -12.9, -13.1], "r²SCAN-D4": [-14.3, -12.7, -12.2, -12.5], "range": [0.6, 0.7, 1.4, 1.3]}, "ωB97M-V_log10_chance_per_collision": [-5.5, -4.1, -4.2, -4.4], "ωB97M-V_limited_at_300_°C_by": "a saddle", "ωB97M-V_tunnelling_factor_at_the_highest_saddle": [1.0, 1.0, 1.0, 1.0]}, "doubts": ["Some of these results are doubtful; see the notes after them."], "notes_on_the_results": {"doubts": ["Its highest saddle lies below the free reactants in electronic energy, where transition-state theory overstates the rate. No barrier was sought on the way into the complex before it."]}, "run_times": ["search over shapes, conformers and spins, with the learned potential OrbMol-v2, 2 runs (36 to 46 atoms): 181 to 242 s each on 16 vCPUs (AMD EPYC).", "ωB97X-D3(BJ) relaxations and vibrations, and single points in four functionals, in PySCF, 2 runs (36 to 46 atoms): 4,051 to 16,553 s each on 32 vCPUs (AMD EPYC).", "search over shapes, conformers and spins, with the learned potential OrbMol-v2, 2 runs (6 to 16 atoms): 16 to 56 s each on 4 vCPUs (AMD EPYC).", "ωB97X-D3(BJ) relaxations and vibrations, and single points in four functionals, in PySCF (6 atoms): 35 s on 4 vCPUs (AMD EPYC).", "ωB97X-D3(BJ) relaxations and vibrations, and single points in four functionals, in PySCF (16 atoms): 518 s on 8 vCPUs (Intel Xeon).", "search for a reaction's path, with the learned potential OrbMol-v2 (52 atoms): 6,789 s on 16 vCPUs (AMD EPYC).", "ωB97X-D3(BJ) saddle search and vibrations, and single points in four functionals, in PySCF (52 atoms): 41,256 s on 32 vCPUs (AMD EPYC).", "ωB97X-D3(BJ) relaxation of a complex, its vibrations, and single points in four functionals, in PySCF (52 atoms): 28,299 s on 32 vCPUs (AMD EPYC).", "search for a reaction's path, with the learned potential OrbMol-v2 (52 atoms): 4,910 s on 32 vCPUs (AMD EPYC)."]}